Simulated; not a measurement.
{"formula": "BeSb2O6", "space_group": "P4_2/mnm", "property": "effective masses", "method": {"name": "r²SCAN without spin–orbit coupling or phonons, as the bare bands' conductivity masses, averaged over each edge's carriers at 300 K", "program": "The DFT code and BoltzTraP2 26.3.1", "known_error": "In our tests against HSE06 with spin–orbit coupling, r²SCAN's mean masses were 8% off for the electrons of 12 semiconductors and 13% off for the holes of nine, which were mostly too light."}, "notes": ["A carrier's mass is the harmonic mean over directions.", "The distance to the next band is the least at one k-point, among the states within 0.1 eV of the edge.", "The remaining notes are on the crystal's structure and ground state.", "The gap in r²SCAN is typically 20 to 30% too narrow, by our tests."], "values": {"electron_mass_mₑ": 0.32, "electron_masses_by_direction_mₑ": {"in the ab plane": 0.34, "along c": 0.29}, "electron_density_of_states_mass_mₑ": 0.32, "effective_density_of_conduction_states_at_300_K_per_cm3": 4.5e+18, "conduction_bottom_at": "Γ", "distance_to_the_next_conduction_band_eV": 2.11, "hole_mass_mₑ": 1.4, "hole_masses_by_direction_mₑ": {"in the ab plane": 1.2, "along c": 1.9}, "hole_density_of_states_mass_mₑ": 1.4, "effective_density_of_valence_states_at_300_K_per_cm3": 4e+19, "valence_top_at": "Γ", "distance_to_the_next_valence_band_eV": 0.45}, "structure": {"cell": {"a": 4.55, "c": 8.914}, "sites": [["Be", "2a", 0, 0, 0], ["Sb", "4e", 0, 0, 0.3319], ["O", "4f", 0.2974, 0.2974, 0], ["O", "8j", 0.3096, 0.3096, 0.3404]], "relaxed_in": "r²SCAN", "starting_structure": "a guess, made by putting other elements into another crystal's structure, and relaxing or resizing it with learned potentials"}, "ground_state": {"method": "r²SCAN", "program": "dft", "energy_above_hull_meV_per_atom": 22, "magnetic_order": "none"}, "run_times": {"this_property": ["r²SCAN single point with band energies, 2 runs (18 atoms, 75 k-points): 6 s (bands at 40 k-points) and 7 s (bands at 42 k-points) on 4 vCPUs (AMD EPYC).", "r²SCAN single point with band energies, 4 runs (18 atoms, 75 k-points): from 5 s (bands at 76 k-points) to 17 s (bands at 320 k-points) on 16 vCPUs, summing to 39 s.", "BoltzTraP2, band interpolation and Boltzmann transport (18 atoms, 3 bands, 204 irreducible k-points): 10 s on 4 vCPUs (AMD EPYC).", "Together these used 12 vCPU-minutes."]}}